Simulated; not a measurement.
{"material": "Pn-3m SiC₂N₄(111) on Fm-3m Mg₂Sn(111)", "family": "junctions of semiconductors and insulators", "design": {"substrate": "Mg2Sn", "film": "SiC2N4", "fit": 1}, "method": "One abrupt interface between two stoichiometric slabs in vacuum, at 0 K, with the film strained to the substrate. Indices are on the axes of each space group's standard setting. Each crystal was relaxed beforehand in r²SCAN+rVV10 in VASP. The learned potential PET-MAD ranked its faces and endings, and with D3 chose the arrangement, and but for magnetic metals and some other magnets set the film's thinning and inner displacements and each slab's far face, which DFT holds as they are. r²SCAN+rVV10 in our DFT code (PAW, 480 eV, dipole correction) relaxed up to 6 Å on each side of the interface, and the same atoms of each slab alone, for up to three pairs of endings. The values are those of the pair with the highest work of separation less the cost of its two cuts, which is the potential's less what the bare slabs gain in DFT. That pair's bare film is then compared, by its shape, with a table, made once beforehand, of the substrates that this library's calculations relaxed for the same cut of its face. Here the most like of them lies clearly above the lowest in a cell that tiles this one, of those with no more paired anions. So the film is also started from that lowest slab, strained to fit, and relaxed and run in the same way as the search's. It ends 0.45 J/m² lower, so the work of separation, the film's bare levels and the dipole are that film's. The field that carries the film's band edges to the interface in the joined cell is still fitted with the search's own film. Band edges are those of the unstrained bulk crystals in HSE06, plus any spin–orbit shift, lined up by the atoms' potentials in each slab's middle, and followed to the interface along any field there. The spin–orbit shifts of Mg₂Sn are HSE06's own, on that build. They're how far the whole zone's edges move, against the mean potential, when the coupling is turned on.", "check_against_measurements": {"summary": "The valence offsets were compared with published measurements on 103 pairs, whatever face was measured, and the conduction offsets on 40, many of them derived from measured gaps. They were 0.91 and 0.93 eV off (root mean square). Half of the valence offsets were within 0.38 eV, but 19 missed by over 1 eV, and the worst by 3.9 eV. Sorted afterwards, those with a face that is said to be made neutral by a partly filled plane, or with a warning of a field, did no better than predicting no change, and those with a gap of over 6 eV were about 1.2 eV off. The work and the dipole are unchecked. About a fifth of the library was added after this comparison: most of its magnets, ordered alloys and semimetals, every crystal of over 24 atoms, and those with Pr, Nd or a noble gas.", "properties": {"valence offset": {"bar": "missed, with a mean error in a change of 0.92 eV, against a bar of 0.35 and 1.76 for predicting no change", "least_change_taken_as_resolved": "0.95 eV"}, "conduction offset": {"bar": "missed, with a mean error in a change of 0.70 eV, against a bar of 0.35 and 1.42 for predicting no change", "least_change_taken_as_resolved": "0.95 eV"}}}, "known_limit": "Our DFT code often warns that a k-mesh, which is shifted off Γ, lacks the crystal's symmetry. For 107 bulk crystals with that warning, the HSE06 gaps were within 0.1 eV of VASP's. Its effect on the slabs is untested.", "warnings": ["Nothing tests how far the two crystals would react in time, or whether this interface could be grown. Other faces, endings or oxygen contents can give very different values."], "caution": "Some of these results are doubtful; see the notes after them.", "substrate": {"formula": "Mg2Sn", "space_group": "Fm-3m", "lattice_lengths_A": [6.737, 6.737, 6.737], "face": "(111)", "cells_in_the_ending": 1, "outer_planes_before_relaxing": "Mg, Sn at 1.0 Å, Mg at 1.9 Å", "on_the_relaxed_bare_face": "each element's outermost atom lies at a depth of 0.0 Å for Mg and 0.6 Å for Sn", "hse06_gap_eV": 0.03, "r2scan_rvv10_gap_without_spin_orbit_coupling_eV": 0.2, "spin_orbit_coupling_included": true, "bare_ionisation_energy_eV": 3.2, "bare_electron_affinity_eV": 3.17}, "film": {"formula": "SiC2N4", "space_group": "Pn-3m", "lattice_lengths_A": [6.639, 6.639, 6.639], "face": "(111)", "cells_in_the_ending": 1, "outer_planes_before_relaxing": "SiN, N₃ at 0.8 Å, C₄ at 1.2 Å, N₃ at 1.6 Å", "on_the_relaxed_bare_face": "each element's outermost atom lies at a depth of 0.0 Å for N, 0.4 Å for C and 0.7 Å for Si", "note": "The lattice lengths are the unstrained crystal's, and the bare levels the strained film's.", "hse06_gap_eV": 5.56, "r2scan_rvv10_gap_without_spin_orbit_coupling_eV": 4.79, "spin_orbit_coupling_included": false, "bare_ionisation_energy_eV": null, "bare_electron_affinity_eV": null}, "fit": "1 cell of SiC₂N₄(111) on 4 of Mg₂Sn(111), with [01-1] along [10-1], in 78.6 Å² and 142 atoms; the film is strained by +1.5% and +1.5% in the plane and −3.5% along its normal", "values": {"valence_offset_eV": -3.12, "conduction_offset_eV": 2.41, "work_of_separation_J_per_m2": 0.61, "shortest_distance_across_A": 1.97, "interface_dipole_eV": null, "alignment": "straddling (type I), with the lower conduction edge in Mg₂Sn and the higher valence edge in Mg₂Sn"}, "standard_errors": {}, "definitions": {"valence_offset_eV": "The film's valence edge less the substrate's.", "conduction_offset_eV": "The film's conduction edge less the substrate's.", "work_of_separation_J_per_m2": "The energy to part the interface into two relaxed slabs, with the film still strained.", "shortest_distance_across_A": "The shortest distance between an atom of the substrate and one of the film.", "interface_dipole_eV": "How far joining raises the film's levels against the substrate's, from where a common vacuum level puts them."}, "search": ["the learned potential PET-MAD, with D3's dispersion, relaxed 32 placings, and has a work of separation of 1.10 J/m² for this one, against its own bare slabs", "Mg₂Sn ends, before relaxing and in one cell of its face, in Mg, Sn at 1.0 Å, Mg at 1.9 Å", "SiC₂N₄ ends, before relaxing and in one cell of its face, in SiN, N₃ at 0.8 Å, C₄ at 1.2 Å, N₃ at 1.6 Å"], "other_endings": [], "bonding": "shortest distance across 1.97 Å (N–Mg, the film's atom first); contacts within 1.17 times their covalent radii and 0.7 Å of both atoms' shortest: N–Mg 3.8 per nm² at 1.97–2.41 Å, Si–Sn 1.3 per nm² at 2.62 Å", "structure": {"cell_A": [[9.528, 0.0, 0.0], [-4.764, 8.252, 0.0], [0.0, 0.0, 53.76]], "symbols": "Mg Sn Mg Mg Sn Mg Mg Sn Mg Mg Sn Mg Mg Sn Mg Mg Sn Mg Mg Sn Mg Mg Sn Mg Mg Sn Mg Mg Sn Mg Mg Sn Mg Mg Sn Mg Mg Sn Mg Mg Sn Mg Mg Sn Mg Mg Sn Mg Mg Sn Mg Mg Sn Mg Mg Sn Mg Mg Sn Mg Mg Sn Mg Mg Sn Mg Mg Sn Mg Mg Sn Mg N Si N N N C C C C N N N Si N N Si N N N C C C C N N N Si N N Si N N N C C C C N N N Si N N Si N N N C C C C N N N Si N N Si N N N C C C C N N N Si N", "substrate_atoms": 72, "positions_from_the_learned_potential_A": [[-4.76, 8.25, 7.35], [2.38, 1.37, 8.0], [0.0, 2.75, 9.09], [2.39, 1.37, 10.98], [0.0, 2.75, 11.98], [0.0, 0.0, 12.95], [0.0, 2.75, 14.9], [0.0, 0.0, 15.87], [2.38, 1.38, 16.84], [0.0, 0.0, 18.79], [2.38, 1.38, 19.76], [0.0, 2.75, 20.73], [2.38, 1.38, 22.68], [-0.0, 2.75, 23.65], [4.76, 8.24, 24.7], [-0.01, 2.74, 26.62], [0.03, 0.02, 27.58], [2.43, 1.39, 28.42], [-2.38, 4.13, 7.35], [-0.0, 5.5, 8.0], [-2.38, 6.87, 9.09], [0.0, 5.5, 10.98], [-2.38, 6.88, 11.98], [-2.38, 4.13, 12.95], [-2.38, 6.88, 14.9], [-2.38, 4.13, 15.87], [0.0, 5.5, 16.84], [-2.38, 4.13, 18.79], [0.0, 5.5, 19.76], [-2.38, 6.88, 20.73], [0.0, 5.5, 22.68], [-2.38, 6.88, 23.65], [7.13, 4.12, 24.6], [-2.32, 6.9, 26.67], [7.1, 4.1, 27.76], [0.1, 5.55, 28.66], [0.0, 8.25, 7.35], [7.15, 1.37, 8.0], [4.77, 2.75, 9.09], [7.15, 1.37, 10.98], [4.76, 2.75, 11.98], [4.76, -0.0, 12.95], [4.76, 2.75, 14.9], [4.76, -0.0, 15.87], [7.15, 1.38, 16.84], [4.76, -0.0, 18.79], [7.15, 1.38, 19.76], [4.76, 2.75, 20.73], [7.15, 1.38, 22.68], [4.76, 2.75, 23.65], [4.78, 0.0, 24.67], [4.74, 2.69, 26.57], [4.81, 0.01, 27.55], [7.22, 1.15, 28.66], [2.38, 4.13, 7.35], [4.76, 5.5, 8.0], [2.38, 6.87, 9.09], [4.77, 5.5, 10.98], [2.38, 6.88, 11.98], [2.38, 4.13, 12.95], [2.38, 6.88, 14.9], [2.38, 4.13, 15.87], [4.76, 5.5, 16.84], [2.38, 4.13, 18.79], [4.76, 5.5, 19.76], [2.38, 6.88, 20.73], [4.76, 5.5, 22.68], [2.38, 6.88, 23.65], [2.39, 4.13, 24.66], [2.33, 6.89, 26.53], [2.36, 4.11, 27.5], [4.63, 5.57, 28.16], [1.99, 2.23, 46.41], [-2.21, 4.21, 45.04], [6.73, 2.69, 45.06], [6.28, 5.48, 45.15], [-0.61, 4.49, 45.12], [2.18, 1.77, 45.34], [6.96, 1.48, 45.08], [5.12, 5.89, 45.1], [0.33, 5.28, 45.17], [7.08, 0.3, 45.14], [4.03, 6.36, 45.12], [1.27, 5.99, 45.27], [2.51, 6.94, 44.58], [2.43, 1.17, 44.25], [2.4, 6.9, 42.95], [2.4, 1.34, 42.6], [-2.58, 8.03, 41.91], [1.15, 2.36, 41.99], [3.89, 1.97, 42.01], [2.41, 6.87, 41.74], [-2.35, 6.86, 41.71], [0.03, 2.74, 41.74], [4.79, 2.73, 41.76], [-2.06, 5.73, 41.4], [-1.09, 3.07, 41.41], [5.65, 3.53, 41.45], [-2.36, 4.11, 40.92], [2.42, 6.86, 40.54], [-2.35, 4.12, 39.24], [2.4, 6.85, 38.85], [2.15, 5.24, 38.35], [1.12, 7.88, 38.37], [3.94, 7.41, 38.36], [-2.35, 4.12, 38.04], [2.41, 4.11, 38.01], [0.03, 8.24, 38.04], [-4.74, 8.23, 38.06], [2.71, 2.98, 37.69], [3.67, 0.31, 37.71], [0.89, 0.78, 37.74], [2.41, 1.36, 37.22], [-2.35, 4.11, 36.83], [2.41, 1.37, 35.54], [-2.36, 4.1, 35.15], [6.91, 2.49, 34.65], [5.89, 5.13, 34.67], [-0.82, 4.66, 34.65], [2.41, 1.37, 34.34], [7.18, 1.36, 34.3], [4.8, 5.49, 34.34], [0.03, 5.48, 34.36], [7.42, 0.22, 33.99], [3.71, 5.91, 34.01], [0.93, 6.26, 34.17], [2.39, 6.86, 33.5], [2.46, 1.4, 33.13], [2.26, 6.81, 31.8], [1.92, 0.89, 31.66], [-2.87, 7.46, 31.45], [0.36, 1.52, 31.3], [3.0, 1.62, 30.49], [1.33, 6.26, 31.19], [-2.85, 6.26, 31.34], [-0.71, 1.96, 31.0], [4.07, 2.25, 30.59], [-2.88, 5.04, 31.26], [7.68, 2.28, 30.65], [5.08, 2.89, 30.64], [6.62, 3.64, 30.29], [0.44, 5.74, 30.58]], "relaxed_positions_A": [[-4.76, 8.25, 7.35], [2.38, 1.37, 8.0], [0.0, 2.75, 9.09], [2.39, 1.37, 10.98], [0.0, 2.75, 11.98], [0.0, 0.0, 12.95], [0.0, 2.75, 14.9], [0.0, 0.0, 15.87], [2.38, 1.38, 16.84], [0.0, 0.0, 18.79], [2.38, 1.38, 19.76], [0.0, 2.75, 20.73], [2.38, 1.38, 22.68], [0.0, 2.75, 23.65], [4.75, 8.24, 24.68], [0.01, 2.75, 26.61], [0.04, 0.04, 27.62], [2.47, 1.41, 28.41], [-2.38, 4.13, 7.35], [-0.0, 5.5, 8.0], [-2.38, 6.87, 9.09], [0.0, 5.5, 10.98], [-2.38, 6.88, 11.98], [-2.38, 4.13, 12.95], [-2.38, 6.88, 14.9], [-2.38, 4.13, 15.87], [0.0, 5.5, 16.84], [-2.38, 4.13, 18.79], [0.0, 5.5, 19.76], [-2.38, 6.88, 20.73], [0.0, 5.5, 22.68], [-2.38, 6.88, 23.65], [7.13, 4.11, 24.54], [-2.33, 6.95, 26.64], [7.11, 4.14, 27.71], [0.1, 5.56, 28.64], [0.0, 8.25, 7.35], [7.15, 1.37, 8.0], [4.77, 2.75, 9.09], [7.15, 1.37, 10.98], [4.76, 2.75, 11.98], [4.76, 0.0, 12.95], [4.76, 2.75, 14.9], [4.76, 0.0, 15.87], [7.15, 1.38, 16.84], [4.76, 0.0, 18.79], [7.15, 1.38, 19.76], [4.76, 2.75, 20.73], [7.15, 1.38, 22.68], [4.76, 2.75, 23.65], [4.79, -0.0, 24.65], [4.74, 2.71, 26.55], [4.82, 0.02, 27.56], [7.2, 1.18, 28.6], [2.38, 4.13, 7.35], [4.76, 5.5, 8.0], [2.38, 6.87, 9.09], [4.77, 5.5, 10.98], [2.38, 6.88, 11.98], [2.38, 4.13, 12.95], [2.38, 6.88, 14.9], [2.38, 4.13, 15.87], [4.76, 5.5, 16.84], [2.38, 4.13, 18.79], [4.76, 5.5, 19.76], [2.38, 6.88, 20.73], [4.76, 5.5, 22.68], [2.38, 6.88, 23.65], [2.39, 4.14, 24.64], [2.34, 6.89, 26.53], [2.37, 4.13, 27.52], [4.63, 5.58, 28.22], [1.96, 2.19, 46.42], [-2.25, 4.17, 45.05], [6.7, 2.65, 45.07], [6.25, 5.44, 45.16], [-0.64, 4.45, 45.13], [2.15, 1.73, 45.34], [6.92, 1.44, 45.09], [5.09, 5.86, 45.11], [0.29, 5.24, 45.18], [7.05, 0.26, 45.15], [4.0, 6.33, 45.12], [1.24, 5.95, 45.28], [2.48, 6.9, 44.59], [2.4, 1.13, 44.25], [2.37, 6.86, 42.96], [2.37, 1.3, 42.61], [-2.61, 7.99, 41.91], [1.11, 2.32, 42.0], [3.86, 1.94, 42.02], [2.37, 6.83, 41.75], [-2.38, 6.82, 41.72], [-0.0, 2.7, 41.75], [4.76, 2.69, 41.77], [-2.09, 5.69, 41.4], [-1.12, 3.03, 41.42], [5.61, 3.49, 41.45], [-2.39, 4.07, 40.93], [2.38, 6.82, 40.54], [-2.39, 4.08, 39.25], [2.37, 6.82, 38.86], [2.11, 5.2, 38.36], [1.09, 7.84, 38.38], [3.91, 7.37, 38.36], [-2.39, 4.08, 38.05], [2.38, 4.07, 38.01], [-0.0, 8.2, 38.05], [-4.77, 8.19, 38.07], [2.67, 2.94, 37.7], [3.64, 0.28, 37.72], [0.85, 0.74, 37.75], [2.37, 1.32, 37.23], [-2.38, 4.07, 36.84], [2.38, 1.33, 35.55], [-2.4, 4.07, 35.16], [6.87, 2.45, 34.66], [5.85, 5.09, 34.68], [-0.85, 4.62, 34.66], [2.37, 1.33, 34.35], [7.14, 1.32, 34.31], [4.76, 5.45, 34.35], [-0.01, 5.44, 34.37], [7.37, 0.17, 34.01], [3.67, 5.89, 34.05], [0.9, 6.21, 34.19], [2.35, 6.81, 33.5], [2.43, 1.37, 33.14], [2.23, 6.75, 31.82], [1.91, 0.89, 31.63], [-2.86, 7.47, 31.42], [0.36, 1.52, 31.31], [3.01, 1.63, 30.5], [1.29, 6.2, 31.2], [-2.84, 6.27, 31.31], [-0.7, 1.99, 31.01], [4.07, 2.27, 30.61], [-2.86, 5.06, 31.23], [7.71, 2.36, 30.65], [5.07, 2.9, 30.61], [6.61, 3.67, 30.23], [0.41, 5.69, 30.58]], "largest_force_eV_per_A": 0.045}, "notes_on_the_results": {"warnings": ["Spin–orbit coupling may close or invert Mg₂Sn's gap, so its edges may be out by a few tenths of an eV.", "In the slab of SiC₂N₄, the elements' potentials have shifted from the bulk's by amounts that differ by 0.27 eV, and their mean places its edges.", "Alone, the slab of SiC₂N₄ has states deep in its gap, as a face that isn't fully reconstructed does. Its bare levels, the dipole and the work may therefore be far from a real surface's, and so may the line-up where the crystals hardly bond.", "The joined cell has rearranged, moving an atom of N in SiC₂N₄ by 2.5 Å, and another search could end elsewhere.", "Alone, the slab of SiC₂N₄ has rearranged, moving an atom of N by 3.1 Å. Its bare levels are that slab's, and the work is measured against it.", "The joined cell is the search's own, and wasn't started again from the lower bare film, so it may not be the lowest. A lower one would have a higher work, and could have another line-up and dipole.", "The comparison with measurements had each search's own bare slabs and joined cell, so it doesn't test a work that is found this way.", "The comparison with measurements had no search of the whole zone, and took every spin–orbit shift from r²SCAN, so it doesn't test how the edges of Mg₂Sn are found here."], "why_null": "Values of bare_ionisation_energy_eV, bare_electron_affinity_eV and interface_dipole_eV that aren't known to be sound are left out."}, "run_times": ["structure search with the learned potential PET-MAD and D3 (142 atoms): 527 s on 16 vCPUs (AMD EPYC).", "r²SCAN+rVV10 potentials and edges of a bulk crystal in our DFT code, 2 runs (3 to 14 atoms): 4 to 5 s each on 16 vCPUs (AMD EPYC).", "HSE06 band edges of a bulk crystal in our DFT code, 2 runs (3 to 14 atoms): 6 to 7 s each on 16 vCPUs (AMD EPYC).", "r²SCAN+rVV10 relaxation of a slab in our DFT code, 3 runs (70 to 142 atoms): 45 to 319 s each on 16 vCPUs (AMD EPYC).", "r²SCAN+rVV10 single point of a slab in our DFT code, 3 runs (70 to 142 atoms): 31 to 195 s each on 16 vCPUs (AMD EPYC, Intel Xeon).", "r²SCAN+rVV10 relaxation of the film that starts from the table's slab in our DFT code (70 atoms): 116 s on 16 vCPUs (Intel Xeon).", "r²SCAN+rVV10 single point of the film that starts from the table's slab in our DFT code (70 atoms): 137 s on 16 vCPUs (Intel Xeon).", "HSE06 band edges of Mg₂Sn, at listed points and over the zone, in our DFT code (3 atoms): 11 s on 16 vCPUs (AMD EPYC).", "HSE06 band edges of Mg₂Sn over the zone, without and with spin–orbit coupling, each started from r²SCAN, in our DFT code (3 atoms): 63 s on 16 vCPUs (Intel Xeon).", "HSE06 band edges of SiC₂N₄, at listed points and over the zone, in our DFT code (14 atoms): 13 s on 16 vCPUs (AMD EPYC)."]}